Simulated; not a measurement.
{"material": "Imma MgB₇(010) on C2/m BiSe₂(100)", "family": "junctions of semiconductors and insulators", "design": {"substrate": "BiSe2", "film": "MgB7", "fit": 1}, "method": "One abrupt interface between two stoichiometric slabs in vacuum, at 0 K, with the film strained to the substrate. Indices are on the axes of each space group's standard setting. Each crystal was relaxed beforehand in r²SCAN+rVV10 in VASP. The learned potential PET-MAD ranked its faces and endings, and with D3 chose the arrangement, and but for magnetic metals and some other magnets set the film's thinning and inner displacements and each slab's far face, which DFT holds as they are. r²SCAN+rVV10 in our DFT code (PAW, 480 eV, dipole correction) relaxed up to 6 Å on each side of the interface, and the same atoms of each slab alone, for up to three pairs of endings. The values are those of the pair with the highest work of separation less the cost of its two cuts, which is the potential's less what the bare slabs gain in DFT. Band edges are those of the unstrained bulk crystals in HSE06, plus any spin–orbit shift, lined up by the atoms' potentials in each slab's middle, and followed to the interface along any field there. The spin–orbit shifts of BiSe₂ are HSE06's own, on that build. They're how far the whole zone's edges move, against the mean potential, when the coupling is turned on.", "check_against_measurements": {"summary": "The valence offsets were compared with published measurements on 103 pairs, whatever face was measured, and the conduction offsets on 40, many of them derived from measured gaps. They were 0.91 and 0.93 eV off (root mean square). Half of the valence offsets were within 0.38 eV, but 19 missed by over 1 eV, and the worst by 3.9 eV. Sorted afterwards, those with a face that is said to be made neutral by a partly filled plane, or with a warning of a field, did no better than predicting no change, and those with a gap of over 6 eV were about 1.2 eV off. The work and the dipole are unchecked. About a fifth of the library was added after this comparison: most of its magnets, ordered alloys and semimetals, every crystal of over 24 atoms, and those with Pr, Nd or a noble gas.", "properties": {"valence offset": {"bar": "missed, with a mean error in a change of 0.92 eV, against a bar of 0.35 and 1.76 for predicting no change", "least_change_taken_as_resolved": "0.95 eV"}, "conduction offset": {"bar": "missed, with a mean error in a change of 0.70 eV, against a bar of 0.35 and 1.42 for predicting no change", "least_change_taken_as_resolved": "0.95 eV"}}}, "known_limit": "Our DFT code often warns that a k-mesh, which is shifted off Γ, lacks the crystal's symmetry. For 107 bulk crystals with that warning, the HSE06 gaps were within 0.1 eV of VASP's. Its effect on the slabs is untested.", "warnings": ["Only those faces of MgB₇ that have small cells were tried, so it may have one of lower energy.", "Nothing tests how far the two crystals would react in time, or whether this interface could be grown. Other faces, endings or oxygen contents can give very different values."], "caution": "Some of these results are doubtful; see the notes after them.", "substrate": {"formula": "BiSe2", "space_group": "C2/m", "lattice_lengths_A": [16.756, 4.162, 12.138], "face": "(100)", "cells_in_the_ending": 1, "outer_planes_before_relaxing": "BiSe, Se at 0.7 Å, Bi at 1.3 Å, Se at 1.7 Å", "on_the_relaxed_bare_face": "each element's outermost atom lies at a depth of 0.0 Å for Se and 1.0 Å for Bi", "hse06_gap_eV": 0.7, "r2scan_rvv10_gap_without_spin_orbit_coupling_eV": 1.05, "spin_orbit_coupling_included": true, "bare_ionisation_energy_eV": 5.91, "bare_electron_affinity_eV": 5.21}, "film": {"formula": "MgB7", "space_group": "Imma", "lattice_lengths_A": [5.954, 10.416, 8.092], "face": "(010)", "cells_in_the_ending": 1, "outer_planes_before_relaxing": "Mg₂, B₄ at 1.0 Å, B₁₀ at 1.8 Å (the cut goes through a plane of Mg₄, and leaves it partly filled, with Mg₂)", "on_the_relaxed_bare_face": "each element's outermost atom lies at a depth of 0.0 Å for Mg and 1.5 Å for B", "note": "The lattice lengths are the unstrained crystal's, and the bare levels the strained film's.", "hse06_gap_eV": 2.15, "r2scan_rvv10_gap_without_spin_orbit_coupling_eV": 1.67, "spin_orbit_coupling_included": false, "bare_ionisation_energy_eV": 4.41, "bare_electron_affinity_eV": 2.26}, "fit": "2 cells of MgB₇(010) on 2 of BiSe₂(100), with [001] along [010], in 101.0 Å² and 352 atoms; the film is strained by +2.9% and +1.9% in the plane and −0.7% along its normal", "values": {"valence_offset_eV": -0.33, "conduction_offset_eV": 1.11, "work_of_separation_J_per_m2": 2.51, "shortest_distance_across_A": 2.09, "interface_dipole_eV": -1.84, "alignment": "straddling (type I), with the lower conduction edge in BiSe₂ and the higher valence edge in BiSe₂"}, "standard_errors": {}, "definitions": {"valence_offset_eV": "The film's valence edge less the substrate's.", "conduction_offset_eV": "The film's conduction edge less the substrate's.", "work_of_separation_J_per_m2": "The energy to part the interface into two relaxed slabs, with the film still strained.", "shortest_distance_across_A": "The shortest distance between an atom of the substrate and one of the film.", "interface_dipole_eV": "How far joining raises the film's levels against the substrate's, from where a common vacuum level puts them."}, "search": ["the learned potential PET-MAD, with D3's dispersion, relaxed 32 placings, and has a work of separation of 2.71 J/m² for this one", "BiSe₂ ends, before relaxing and in one cell of its face, in BiSe, Se at 0.7 Å, Bi at 1.3 Å, Se at 1.7 Å", "MgB₇ ends, before relaxing and in one cell of its face, in Mg₂, B₄ at 1.0 Å, B₁₀ at 1.8 Å (the cut goes through a plane of Mg₄, and leaves it partly filled, with Mg₂)"], "other_endings": [], "bonding": "shortest distance across 2.09 Å (B–Se, the film's atom first); contacts within 1.17 times their covalent radii and 0.7 Å of both atoms' shortest: B–Se 3.0 per nm² at 2.09–2.21 Å, B–Bi 3.0 per nm² at 2.42–2.51 Å, Mg–Se 8.9 per nm² at 2.49–2.78 Å, Mg–Bi 2.0 per nm² at 2.97–3.07 Å", "structure": {"cell_A": [[8.324, 0.0, 0.0], [0.0, 12.138, 0.0], [0.0, 0.0, 61.44]], "symbols": "Se Bi Se Bi Se Se Se Se Bi Se Bi Se Se Bi Se Bi Se Se Se Se Bi Se Bi Se Se Bi Se Bi Se Se Se Se Bi Se Bi Se Se Bi Se Bi Se Se Se Se Bi Se Bi Se Se Bi Se Bi Se Se Se Se Bi Se Bi Se Se Bi Se Bi Se Se Se Se Bi Se Bi Se Se Bi Se Bi Se Se Se Se Bi Se Bi Se Se Bi Se Bi Se Se Se Se Bi Se Bi Se Mg Mg B B B B B B B B B B B B B B B B B B B B B B B B B B B B Mg Mg Mg Mg B B B B B B B B B B B B B B B B B B B B B B B B B B B B Mg Mg Mg Mg B B B B B B B B B B B B B B B B B B B B B B B B B B B B Mg Mg Mg Mg B B B B B B B B B B B B B B B B B B B B B B B B B B B B Mg Mg Mg Mg B B B B B B B B B B B B B B B B B B B B B B B B B B B B Mg Mg Mg Mg B B B B B B B B B B B B B B B B B B B B B B B B B B B B Mg Mg Mg Mg B B B B B B B B B B B B B B B B B B B B B B B B B B B B Mg Mg Mg Mg B B B B B B B B B B B B B B B B B B B B B B B B B B B B Mg Mg", "substrate_atoms": 96, "positions_from_the_learned_potential_A": [[0.02, 0.5, 6.96], [1.55, 4.27, 7.69], [2.45, 6.6, 8.16], [2.11, 12.07, 8.75], [4.18, 9.94, 8.92], [7.75, 4.07, 9.57], [4.18, 1.92, 10.56], [0.01, 8.91, 11.07], [2.1, 6.9, 11.45], [2.04, 11.71, 12.15], [2.08, 2.25, 12.69], [0.0, 5.17, 12.84], [2.08, 8.13, 13.92], [4.16, 11.06, 14.07], [0.0, 1.59, 14.64], [0.0, 6.49, 15.23], [2.08, 4.43, 15.57], [2.08, 11.27, 16.22], [2.08, 9.09, 17.19], [2.08, 3.79, 17.84], [0.0, 1.73, 18.18], [4.16, 6.63, 18.77], [0.0, 9.29, 19.34], [2.08, 0.08, 19.49], [0.0, 3.04, 20.57], [2.08, 5.97, 20.72], [2.08, 8.64, 21.29], [2.08, 1.4, 21.88], [4.16, 11.47, 22.22], [0.0, 6.18, 22.88], [4.16, 4.0, 23.84], [0.0, 10.84, 24.5], [2.08, 8.78, 24.84], [2.08, 1.54, 25.42], [2.08, 4.2, 26.0], [0.0, 7.13, 26.15], [2.08, 10.09, 27.23], [4.16, 0.88, 27.38], [0.07, 3.53, 27.92], [8.3, 8.35, 28.53], [2.09, 6.36, 28.92], [2.12, 1.02, 29.53], [2.53, 11.0, 30.43], [1.18, 5.82, 31.03], [7.2, 4.46, 30.43], [4.18, 8.59, 32.61], [0.04, 11.69, 32.94], [0.17, 2.47, 32.79], [4.18, 0.5, 6.96], [5.72, 4.27, 7.69], [6.61, 6.6, 8.16], [6.27, 12.07, 8.75], [0.02, 9.94, 8.92], [3.59, 4.07, 9.57], [0.01, 1.92, 10.56], [4.17, 8.91, 11.07], [6.26, 6.9, 11.45], [6.21, 11.71, 12.15], [6.24, 2.25, 12.69], [4.16, 5.17, 12.84], [6.24, 8.13, 13.92], [8.32, 11.06, 14.07], [4.16, 1.59, 14.64], [4.16, 6.49, 15.23], [6.24, 4.43, 15.57], [6.24, 11.27, 16.22], [6.24, 9.09, 17.19], [6.24, 3.79, 17.84], [4.16, 1.73, 18.18], [8.32, 6.63, 18.77], [4.16, 9.29, 19.34], [6.24, 0.08, 19.49], [4.16, 3.04, 20.57], [6.24, 5.97, 20.72], [6.24, 8.64, 21.29], [6.24, 1.4, 21.88], [8.32, 11.47, 22.22], [4.16, 6.18, 22.88], [8.32, 4.0, 23.84], [4.16, 10.84, 24.5], [6.24, 8.78, 24.84], [6.24, 1.54, 25.42], [6.24, 4.2, 26.0], [4.16, 7.13, 26.15], [6.24, 10.09, 27.23], [8.32, 0.88, 27.38], [4.24, 3.53, 27.99], [4.1, 8.57, 28.48], [6.21, 6.47, 29.01], [6.3, 0.99, 29.59], [7.09, 11.1, 30.53], [6.61, 5.99, 32.85], [3.88, 5.65, 32.36], [0.14, 8.8, 32.78], [4.17, 11.78, 32.48], [4.23, 2.56, 32.63], [5.69, 6.99, 54.48], [0.6, 11.58, 53.9], [8.0, 8.54, 53.51], [3.44, 11.6, 53.56], [4.67, 8.57, 53.14], [6.77, 11.56, 53.29], [6.39, 8.56, 52.83], [5.08, 11.56, 52.82], [7.43, 7.06, 52.72], [4.02, 10.1, 52.76], [7.43, 10.03, 52.74], [4.01, 7.0, 52.74], [0.84, 7.6, 52.56], [2.31, 10.61, 52.56], [0.84, 9.5, 52.57], [2.3, 6.48, 52.55], [6.45, 9.5, 51.24], [4.99, 6.46, 51.23], [6.45, 7.6, 51.22], [4.99, 10.63, 51.25], [8.18, 10.04, 51.09], [3.27, 7.01, 51.09], [8.18, 7.06, 51.08], [3.27, 10.09, 51.1], [0.93, 8.55, 51.05], [2.2, 11.58, 51.04], [2.68, 8.55, 50.41], [0.45, 11.58, 50.41], [7.62, 8.55, 50.2], [3.82, 11.58, 50.2], [1.56, 10.07, 49.34], [1.57, 7.03, 49.34], [4.74, 8.55, 49.33], [6.7, 11.61, 49.34], [3.82, 11.57, 48.48], [7.63, 8.56, 48.48], [0.44, 11.58, 48.23], [2.68, 8.56, 48.22], [2.18, 11.58, 47.6], [0.94, 8.55, 47.6], [3.27, 10.09, 47.56], [8.19, 7.06, 47.57], [3.26, 7.01, 47.57], [8.17, 10.04, 47.56], [4.99, 10.64, 47.43], [6.46, 7.61, 47.43], [4.98, 6.46, 47.43], [6.46, 9.5, 47.43], [2.3, 6.46, 46.08], [0.82, 9.49, 46.07], [2.3, 10.64, 46.08], [0.82, 7.6, 46.08], [4.01, 7.01, 45.95], [7.42, 10.04, 45.94], [4.02, 10.1, 45.94], [7.43, 7.06, 45.95], [5.1, 11.58, 45.9], [6.34, 8.55, 45.9], [6.84, 11.59, 45.28], [4.61, 8.54, 45.28], [3.46, 11.6, 45.03], [7.98, 8.54, 45.03], [5.72, 7.03, 44.17], [5.73, 10.07, 44.17], [0.58, 11.59, 44.16], [2.54, 8.57, 44.17], [7.98, 8.54, 43.31], [3.47, 11.6, 43.31], [4.61, 8.54, 43.06], [6.84, 11.59, 43.05], [6.34, 8.55, 42.43], [5.1, 11.58, 42.43], [7.43, 7.06, 42.39], [4.03, 10.1, 42.4], [7.42, 10.04, 42.39], [4.01, 7.01, 42.39], [0.82, 7.6, 42.26], [2.3, 10.64, 42.26], [0.82, 9.49, 42.26], [2.3, 6.46, 42.26], [6.46, 9.5, 40.91], [4.99, 6.46, 40.9], [6.46, 7.61, 40.91], [4.99, 10.64, 40.91], [8.17, 10.04, 40.78], [3.26, 7.0, 40.77], [8.19, 7.06, 40.77], [3.27, 10.09, 40.78], [0.94, 8.55, 40.73], [2.18, 11.58, 40.73], [2.68, 8.56, 40.11], [0.44, 11.58, 40.11], [7.63, 8.56, 39.86], [3.82, 11.57, 39.86], [1.56, 10.07, 39.0], [1.57, 7.03, 39.0], [4.74, 8.55, 38.99], [6.7, 11.61, 38.99], [3.83, 11.58, 38.13], [7.6, 8.55, 38.16], [0.44, 11.58, 37.94], [2.68, 8.55, 37.92], [2.18, 11.59, 37.28], [0.92, 8.55, 37.32], [3.27, 10.1, 37.23], [8.17, 7.05, 37.25], [3.27, 7.01, 37.24], [8.16, 10.05, 37.27], [4.99, 10.64, 37.05], [6.45, 7.6, 37.08], [4.98, 6.46, 37.09], [6.44, 9.5, 37.08], [2.29, 6.47, 35.77], [0.8, 9.52, 35.86], [2.28, 10.64, 35.77], [0.81, 7.57, 35.83], [4.03, 7.0, 35.61], [7.43, 10.04, 35.64], [4.01, 10.11, 35.59], [7.42, 7.04, 35.62], [5.08, 11.59, 35.46], [6.37, 8.52, 35.53], [6.83, 11.58, 34.97], [4.66, 8.54, 35.0], [3.41, 11.6, 34.73], [8.04, 8.55, 34.79], [6.16, 9.81, 33.58], [2.36, 8.59, 34.35], [5.69, 0.93, 54.48], [0.6, 5.51, 53.9], [8.0, 2.47, 53.51], [3.44, 5.53, 53.56], [4.67, 2.5, 53.14], [6.77, 5.49, 53.29], [6.39, 2.49, 52.83], [5.08, 5.49, 52.82], [7.43, 0.99, 52.72], [4.02, 4.03, 52.76], [7.43, 3.96, 52.74], [4.01, 0.93, 52.74], [0.84, 1.53, 52.56], [2.31, 4.55, 52.56], [0.84, 3.43, 52.57], [2.3, 0.41, 52.55], [6.45, 3.43, 51.24], [4.99, 0.39, 51.23], [6.45, 1.53, 51.22], [4.99, 4.56, 51.25], [8.18, 3.97, 51.09], [3.27, 0.95, 51.09], [8.18, 0.99, 51.08], [3.27, 4.02, 51.1], [0.93, 2.48, 51.05], [2.2, 5.51, 51.04], [2.68, 2.48, 50.41], [0.45, 5.51, 50.41], [7.62, 2.49, 50.2], [3.82, 5.51, 50.2], [1.56, 4.0, 49.34], [1.57, 0.96, 49.34], [4.74, 2.48, 49.33], [6.7, 5.54, 49.34], [3.82, 5.5, 48.48], [7.63, 2.49, 48.48], [0.44, 5.51, 48.23], [2.68, 2.49, 48.22], [2.18, 5.51, 47.6], [0.94, 2.48, 47.6], [3.27, 4.02, 47.56], [8.19, 0.99, 47.57], [3.26, 0.94, 47.57], [8.17, 3.98, 47.56], [4.99, 4.57, 47.43], [6.46, 1.54, 47.43], [4.98, 0.39, 47.43], [6.46, 3.43, 47.43], [2.3, 0.39, 46.08], [0.82, 3.42, 46.07], [2.3, 4.57, 46.08], [0.82, 1.53, 46.08], [4.01, 0.94, 45.95], [7.42, 3.97, 45.94], [4.02, 4.03, 45.94], [7.43, 0.99, 45.95], [5.1, 5.51, 45.9], [6.34, 2.48, 45.9], [6.84, 5.52, 45.28], [4.61, 2.47, 45.28], [3.46, 5.53, 45.03], [7.98, 2.47, 45.03], [5.72, 0.96, 44.17], [5.73, 4.0, 44.17], [0.58, 5.52, 44.16], [2.54, 2.5, 44.17], [7.98, 2.47, 43.31], [3.47, 5.53, 43.31], [4.61, 2.47, 43.06], [6.84, 5.52, 43.05], [6.34, 2.48, 42.43], [5.1, 5.51, 42.43], [7.43, 0.99, 42.39], [4.03, 4.03, 42.4], [7.42, 3.97, 42.39], [4.01, 0.94, 42.39], [0.82, 1.53, 42.26], [2.3, 4.58, 42.26], [0.82, 3.42, 42.26], [2.3, 0.39, 42.26], [6.46, 3.43, 40.91], [4.99, 0.39, 40.9], [6.46, 1.54, 40.91], [4.99, 4.57, 40.91], [8.17, 3.98, 40.78], [3.26, 0.94, 40.77], [8.19, 0.99, 40.77], [3.27, 4.02, 40.78], [0.94, 2.48, 40.73], [2.18, 5.51, 40.73], [2.68, 2.49, 40.11], [0.44, 5.51, 40.11], [7.63, 2.49, 39.86], [3.82, 5.5, 39.86], [1.56, 4.0, 39.0], [1.57, 0.96, 39.0], [4.74, 2.48, 38.99], [6.7, 5.54, 38.99], [3.82, 5.51, 38.14], [7.6, 2.48, 38.15], [0.44, 5.51, 37.93], [2.68, 2.48, 37.92], [2.18, 5.52, 37.27], [0.92, 2.48, 37.32], [3.27, 4.03, 37.24], [8.17, 0.98, 37.25], [3.28, 0.94, 37.24], [8.17, 3.98, 37.25], [4.98, 4.57, 37.09], [6.45, 1.52, 37.07], [4.99, 0.39, 37.06], [6.45, 3.42, 37.08], [2.28, 0.4, 35.78], [0.81, 3.46, 35.84], [2.29, 4.57, 35.76], [0.81, 1.5, 35.85], [4.02, 0.92, 35.59], [7.43, 3.97, 35.62], [4.03, 4.04, 35.61], [7.42, 0.96, 35.61], [5.08, 5.52, 35.55], [6.38, 2.45, 35.54], [6.75, 5.53, 35.02], [4.67, 2.48, 35.0], [3.46, 5.53, 34.73], [8.05, 2.47, 34.8], [6.28, 3.64, 33.59], [2.39, 2.53, 34.37]], "relaxed_positions_A": [[0.02, 0.5, 6.96], [1.55, 4.27, 7.69], [2.45, 6.6, 8.16], [2.11, 12.07, 8.75], [4.18, 9.94, 8.92], [7.75, 4.07, 9.57], [4.18, 1.92, 10.56], [0.01, 8.91, 11.07], [2.1, 6.9, 11.45], [2.04, 11.71, 12.15], [2.08, 2.25, 12.69], [0.0, 5.17, 12.84], [2.08, 8.13, 13.92], [4.16, 11.06, 14.07], [0.0, 1.59, 14.64], [0.0, 6.49, 15.23], [2.08, 4.43, 15.57], [2.08, 11.27, 16.22], [2.08, 9.09, 17.19], [2.08, 3.79, 17.84], [0.0, 1.73, 18.18], [4.16, 6.63, 18.77], [0.0, 9.29, 19.34], [2.08, 0.08, 19.49], [0.0, 3.04, 20.57], [2.08, 5.97, 20.72], [2.08, 8.64, 21.29], [2.08, 1.4, 21.88], [4.16, 11.47, 22.22], [0.0, 6.18, 22.88], [4.16, 4.0, 23.84], [0.0, 10.84, 24.5], [2.08, 8.78, 24.84], [2.08, 1.54, 25.42], [2.08, 4.2, 26.0], [0.0, 7.13, 26.15], [2.08, 10.09, 27.23], [4.16, 0.88, 27.38], [0.06, 3.55, 27.9], [8.3, 8.32, 28.56], [2.05, 6.35, 28.91], [2.13, 1.07, 29.5], [2.46, 11.05, 30.43], [1.16, 5.76, 31.02], [7.17, 4.45, 30.45], [4.15, 8.63, 32.52], [0.03, 11.68, 32.97], [0.1, 2.47, 32.75], [4.18, 0.5, 6.96], [5.72, 4.27, 7.69], [6.61, 6.6, 8.16], [6.27, 12.07, 8.75], [0.02, 9.94, 8.92], [3.59, 4.07, 9.57], [0.01, 1.92, 10.56], [4.17, 8.91, 11.07], [6.26, 6.9, 11.45], [6.21, 11.71, 12.15], [6.24, 2.25, 12.69], [4.16, 5.17, 12.84], [6.24, 8.13, 13.92], [8.32, 11.06, 14.07], [4.16, 1.59, 14.64], [4.16, 6.49, 15.23], [6.24, 4.43, 15.57], [6.24, 11.27, 16.22], [6.24, 9.09, 17.19], [6.24, 3.79, 17.84], [4.16, 1.73, 18.18], [8.32, 6.63, 18.77], [4.16, 9.29, 19.34], [6.24, 0.08, 19.49], [4.16, 3.04, 20.57], [6.24, 5.97, 20.72], [6.24, 8.64, 21.29], [6.24, 1.4, 21.88], [8.32, 11.47, 22.22], [4.16, 6.18, 22.88], [8.32, 4.0, 23.84], [4.16, 10.84, 24.5], [6.24, 8.78, 24.84], [6.24, 1.54, 25.42], [6.24, 4.2, 26.0], [4.16, 7.13, 26.15], [6.24, 10.09, 27.23], [8.32, 0.88, 27.38], [4.23, 3.54, 27.97], [4.12, 8.6, 28.47], [6.2, 6.47, 28.97], [6.34, 0.99, 29.57], [7.07, 11.07, 30.51], [6.58, 5.95, 32.84], [3.86, 5.67, 32.34], [0.12, 8.75, 32.77], [4.18, 11.8, 32.44], [4.16, 2.57, 32.51], [5.69, 6.99, 54.51], [0.6, 11.58, 53.93], [8.0, 8.53, 53.54], [3.45, 11.59, 53.59], [4.67, 8.57, 53.17], [6.77, 11.55, 53.32], [6.39, 8.56, 52.86], [5.08, 11.56, 52.85], [7.43, 7.05, 52.75], [4.02, 10.1, 52.79], [7.43, 10.03, 52.77], [4.01, 7.0, 52.77], [0.84, 7.6, 52.59], [2.31, 10.61, 52.59], [0.84, 9.49, 52.6], [2.31, 6.48, 52.58], [6.45, 9.49, 51.27], [5.0, 6.46, 51.26], [6.45, 7.6, 51.25], [4.99, 10.63, 51.28], [8.18, 10.04, 51.12], [3.27, 7.01, 51.12], [8.18, 7.06, 51.11], [3.27, 10.08, 51.13], [0.94, 8.55, 51.08], [2.2, 11.58, 51.07], [2.68, 8.55, 50.44], [0.45, 11.58, 50.44], [7.62, 8.55, 50.23], [3.83, 11.58, 50.23], [1.56, 10.06, 49.37], [1.57, 7.03, 49.37], [4.75, 8.55, 49.36], [6.7, 11.6, 49.37], [3.82, 11.57, 48.51], [7.63, 8.56, 48.51], [0.45, 11.57, 48.26], [2.68, 8.56, 48.25], [2.18, 11.58, 47.63], [0.94, 8.55, 47.63], [3.27, 10.09, 47.59], [8.19, 7.06, 47.6], [3.26, 7.0, 47.6], [8.18, 10.04, 47.59], [4.99, 10.63, 47.46], [6.46, 7.61, 47.46], [4.99, 6.45, 47.46], [6.46, 9.49, 47.46], [2.3, 6.46, 46.11], [0.83, 9.49, 46.1], [2.3, 10.64, 46.11], [0.83, 7.6, 46.11], [4.01, 7.01, 45.98], [7.42, 10.04, 45.97], [4.03, 10.09, 45.97], [7.44, 7.05, 45.98], [5.1, 11.58, 45.94], [6.35, 8.55, 45.94], [6.84, 11.59, 45.31], [4.61, 8.54, 45.31], [3.47, 11.59, 45.06], [7.98, 8.54, 45.06], [5.72, 7.03, 44.2], [5.73, 10.06, 44.2], [0.58, 11.58, 44.19], [2.54, 8.57, 44.2], [7.98, 8.54, 43.34], [3.47, 11.59, 43.34], [4.61, 8.54, 43.09], [6.84, 11.59, 43.08], [6.35, 8.55, 42.46], [5.1, 11.58, 42.46], [7.44, 7.06, 42.42], [4.03, 10.09, 42.43], [7.42, 10.04, 42.42], [4.01, 7.01, 42.42], [0.83, 7.6, 42.29], [2.3, 10.64, 42.29], [0.82, 9.49, 42.29], [2.3, 6.46, 42.29], [6.46, 9.49, 40.94], [4.99, 6.45, 40.93], [6.46, 7.61, 40.94], [4.99, 10.63, 40.94], [8.18, 10.04, 40.81], [3.26, 7.0, 40.8], [8.19, 7.06, 40.8], [3.27, 10.09, 40.81], [0.94, 8.55, 40.76], [2.18, 11.58, 40.76], [2.68, 8.55, 40.14], [0.45, 11.57, 40.14], [7.63, 8.56, 39.89], [3.82, 11.57, 39.89], [1.56, 10.06, 39.03], [1.57, 7.03, 39.03], [4.75, 8.55, 39.02], [6.7, 11.6, 39.03], [3.84, 11.58, 38.14], [7.59, 8.55, 38.16], [0.45, 11.58, 37.93], [2.67, 8.55, 37.9], [2.18, 11.58, 37.29], [0.91, 8.55, 37.32], [3.27, 10.09, 37.23], [8.17, 7.05, 37.25], [3.27, 7.01, 37.24], [8.17, 10.04, 37.27], [4.99, 10.64, 37.06], [6.45, 7.59, 37.08], [4.98, 6.45, 37.09], [6.45, 9.49, 37.08], [2.29, 6.47, 35.76], [0.8, 9.51, 35.84], [2.28, 10.64, 35.77], [0.81, 7.58, 35.82], [4.03, 7.0, 35.61], [7.42, 10.04, 35.64], [4.02, 10.11, 35.59], [7.42, 7.03, 35.61], [5.08, 11.58, 35.47], [6.37, 8.52, 35.54], [6.8, 11.57, 34.94], [4.67, 8.55, 35.04], [3.41, 11.61, 34.73], [8.03, 8.54, 34.8], [6.17, 9.76, 33.56], [2.38, 8.62, 34.31], [5.69, 0.92, 54.51], [0.6, 5.51, 53.93], [8.0, 2.46, 53.54], [3.45, 5.52, 53.59], [4.67, 2.5, 53.17], [6.77, 5.48, 53.32], [6.39, 2.49, 52.86], [5.08, 5.49, 52.85], [7.43, 0.99, 52.75], [4.02, 4.03, 52.79], [7.43, 3.96, 52.77], [4.01, 0.93, 52.77], [0.84, 1.53, 52.59], [2.31, 4.54, 52.59], [0.84, 3.42, 52.6], [2.31, 0.41, 52.58], [6.45, 3.43, 51.27], [5.0, 0.39, 51.26], [6.45, 1.53, 51.25], [4.99, 4.56, 51.28], [8.18, 3.97, 51.12], [3.27, 0.94, 51.12], [8.18, 0.99, 51.11], [3.27, 4.01, 51.13], [0.94, 2.48, 51.08], [2.2, 5.51, 51.07], [2.68, 2.48, 50.44], [0.45, 5.51, 50.44], [7.62, 2.48, 50.23], [3.83, 5.51, 50.23], [1.56, 3.99, 49.37], [1.57, 0.96, 49.37], [4.75, 2.48, 49.36], [6.7, 5.53, 49.37], [3.82, 5.5, 48.51], [7.63, 2.49, 48.51], [0.45, 5.5, 48.26], [2.68, 2.49, 48.25], [2.18, 5.51, 47.63], [0.94, 2.48, 47.63], [3.27, 4.02, 47.59], [8.19, 0.99, 47.6], [3.26, 0.93, 47.6], [8.18, 3.97, 47.59], [4.99, 4.57, 47.46], [6.46, 1.54, 47.46], [4.99, 0.38, 47.46], [6.46, 3.42, 47.46], [2.3, 0.39, 46.11], [0.83, 3.42, 46.1], [2.3, 4.57, 46.11], [0.83, 1.53, 46.11], [4.01, 0.94, 45.98], [7.42, 3.97, 45.97], [4.03, 4.02, 45.97], [7.44, 0.98, 45.98], [5.1, 5.51, 45.94], [6.35, 2.48, 45.94], [6.84, 5.52, 45.31], [4.61, 2.47, 45.31], [3.47, 5.52, 45.06], [7.98, 2.47, 45.06], [5.72, 0.96, 44.2], [5.73, 3.99, 44.2], [0.58, 5.51, 44.19], [2.54, 2.5, 44.2], [7.98, 2.47, 43.34], [3.47, 5.52, 43.34], [4.61, 2.47, 43.09], [6.84, 5.52, 43.08], [6.35, 2.48, 42.46], [5.1, 5.51, 42.46], [7.44, 0.99, 42.42], [4.03, 4.03, 42.43], [7.42, 3.97, 42.42], [4.01, 0.94, 42.42], [0.83, 1.53, 42.29], [2.3, 4.57, 42.29], [0.82, 3.42, 42.29], [2.3, 0.39, 42.29], [6.46, 3.43, 40.94], [4.99, 0.39, 40.93], [6.46, 1.54, 40.94], [4.99, 4.57, 40.94], [8.18, 3.97, 40.81], [3.26, 0.93, 40.8], [8.19, 0.99, 40.8], [3.27, 4.02, 40.81], [0.94, 2.48, 40.76], [2.18, 5.51, 40.76], [2.68, 2.49, 40.14], [0.45, 5.51, 40.14], [7.63, 2.49, 39.89], [3.82, 5.5, 39.89], [1.56, 3.99, 39.03], [1.57, 0.96, 39.03], [4.75, 2.48, 39.02], [6.7, 5.53, 39.03], [3.83, 5.51, 38.15], [7.6, 2.48, 38.16], [0.45, 5.51, 37.92], [2.67, 2.48, 37.9], [2.18, 5.51, 37.28], [0.91, 2.48, 37.32], [3.26, 4.02, 37.23], [8.17, 0.97, 37.26], [3.27, 0.93, 37.24], [8.17, 3.98, 37.25], [4.98, 4.57, 37.08], [6.46, 1.51, 37.08], [4.99, 0.37, 37.06], [6.45, 3.42, 37.08], [2.28, 0.4, 35.78], [0.81, 3.45, 35.83], [2.29, 4.57, 35.76], [0.81, 1.5, 35.83], [4.03, 0.93, 35.6], [7.43, 3.98, 35.61], [4.03, 4.04, 35.6], [7.42, 0.95, 35.61], [5.09, 5.52, 35.53], [6.37, 2.43, 35.55], [6.75, 5.52, 35.01], [4.67, 2.47, 35.05], [3.46, 5.54, 34.73], [8.03, 2.46, 34.81], [6.21, 3.6, 33.61], [2.39, 2.53, 34.32]], "largest_force_eV_per_A": 0.023}, "notes_on_the_results": {"warnings": ["The slab of BiSe₂ carries a field, by which its levels are put 0.18 eV lower at the interface than in its middle. The values are less sure for that.", "The slab of MgB₇ carries a field, by which its levels are put 0.17 eV higher at the interface than in its middle. The values are less sure for that.", "Alone, the slab of MgB₇ has states deep in its gap, as a face that isn't fully reconstructed does. Its bare levels, the dipole and the work may therefore be far from a real surface's, and so may the line-up where the crystals hardly bond.", "The joined cell has next to no gap in r²SCAN, so the offsets depend on how the states there are filled.", "The joined cell has rearranged, moving an atom of Bi in BiSe₂ by 2.2 Å, and another search could end elsewhere.", "The crystals have begun to react or mix, and the values include that. These atoms have lost at least half of their shortest bonds to their own crystal, and are bonded to the other: 1 Se of BiSe₂ (from Se to B).", "Alone, the slab of BiSe₂ has rearranged, moving an atom of Se by 3.0 Å. Its bare levels are that slab's, and the work is measured against it.", "Alone, the slab of MgB₇ has rearranged, moving an atom of Mg by 2.4 Å. Its bare levels are that slab's, and the work is measured against it.", "The comparison with measurements had no search of the whole zone, and took every spin–orbit shift from r²SCAN, so it doesn't test how the edges of BiSe₂ are found here."]}, "run_times": ["structure search with the learned potential PET-MAD and D3 (352 atoms): 1,239 s on 16 vCPUs (Intel Xeon).", "r²SCAN+rVV10 potentials and edges of a bulk crystal in our DFT code, 2 runs (12 to 32 atoms): 11 to 14 s each on 16 vCPUs (AMD EPYC, Intel Xeon).", "HSE06 band edges of a bulk crystal in our DFT code, 2 runs (12 to 32 atoms): 15 to 22 s each on 16 vCPUs (AMD EPYC, Intel Xeon).", "r²SCAN+rVV10 relaxation of a slab in our DFT code, 3 runs (96 to 352 atoms): 132 to 1,875 s each on 16 vCPUs (AMD EPYC, Intel Xeon).", "r²SCAN+rVV10 single point of a slab in our DFT code, 3 runs (96 to 352 atoms): 126 to 1,675 s each on 16 vCPUs (AMD EPYC, Intel Xeon).", "HSE06 band edges of BiSe₂, at listed points and over the zone, in our DFT code (12 atoms): 23 s on 16 vCPUs (AMD EPYC).", "HSE06 band edges of BiSe₂ over the zone, without and with spin–orbit coupling, each started from r²SCAN, in our DFT code (12 atoms): 514 s on 16 vCPUs (Intel Xeon).", "HSE06 band edges of MgB₇, at listed points and over the zone, in our DFT code (32 atoms): 12 s on 16 vCPUs (Intel Xeon)."]}